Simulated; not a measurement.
{"formula": "Fr2ReCl6", "space_group": "Fm-3m", "property": "relaxed structure and formation energy", "method": {"name": "r²SCAN+rVV10", "program": "dft", "known_error": "On compounds with a large volume per atom in our tests, it missed measured formation enthalpies by 0.06 eV per atom and volumes by 1.7% on average."}, "notes": ["A learned potential took the relaxation's first steps, and DFT finished it. No distortion of lower symmetry was looked for, except any that an order of spins or orbitals brings, so the crystal may be unstable against one.", "The values with spin–orbit coupling rest on a further run, with no atom moved and the spins started along c. All the others leave it out.", "The hull is built from a list of measured and predicted phases of these elements, in the same method. Most of those were relaxed by a learned potential and then loosely by DFT, which in a few left the potential's cell as it was.", "The formation energy is relative to bcc Fr (a calculated form, as the solid has never been made), hcp Re and Cl₂ molecules.", "Our list of phases has no other structure of this formula, so none was compared.", "Nearly all the compounds of Fr from which the hull is built are copies of like elements' compounds, so a missing competing phase is likelier than usual.", "Francium has no stable isotope, so this crystal is radioactive.", "Its gap is called direct or indirect in the zone of the magnetic cell, which is twice as large as the crystal's primitive cell and folds its bands.", "Without a U, the gap in r²SCAN+rVV10 of a compound with moments on an open d shell can be several times too narrow.", "With spin–orbit coupling a gap in r²SCAN+rVV10 is usually too narrow, so it needn't be nearer the real one than the gap without.", "The magnetic orders were compared without spin–orbit coupling, which is strong on Re, and can change which is lowest.", "r²SCAN+rVV10 can choose the wrong magnetic order, or give one to a crystal that really has none."], "values": {"formation_energy_eV_per_atom": -1.686, "energy_above_hull_meV_per_atom": 0, "band_gap_eV": 1.92, "gap_is_direct": false, "least_direct_gap_eV": 2.0, "density_g_per_cm3": 5.09, "volume_Å3_per_atom": 30.6, "magnetic_order": "antiferromagnetic", "kind_of_order_is_decided_in_this_method": true, "net_moment_μB_per_formula_unit": 0.0, "formation_energy_with_spin_orbit_eV_per_atom": -1.678, "band_gap_with_spin_orbit_eV": 1.79, "dimensions_of_bonding": 3, "is_polar": false, "nearest_neighbours_Å": {"Re–Cl": 2.37, "Fr–Cl": 3.66}, "neighbours": {"Fr": "12 Cl at 3.66 Å [FrCl₁₂ cuboctahedron]", "Re": "6 Cl at 2.37 Å [ReCl₆ octahedron]", "Cl": "1 Re at 2.37 Å and 4 Fr at 3.66 Å"}, "lowest_mixture_of_other_formulas": [{"formula": "FrReCl6", "space_group": "C2/c", "share_of_atoms": 0.444, "formation_energy_eV_per_atom": -1.301, "structure_is_by_analogy": true}, {"formula": "FrReCl4", "space_group": "Ama2", "share_of_atoms": 0.333, "formation_energy_eV_per_atom": -1.412, "structure_is_by_analogy": true}, {"formula": "FrCl", "space_group": "Pm-3m", "share_of_atoms": 0.222, "formation_energy_eV_per_atom": -2.266, "structure_is_by_analogy": true}], "energy_above_that_mixture_meV_per_atom": -134}, "structure": {"cell": {"a": 10.328}, "sites": [["Fr", "8c", 0.25, 0.25, 0.25], ["Re", "4a", 0, 0, 0], ["Cl", "24e", 0.2295, 0, 0]], "relaxed_in": "r²SCAN+rVV10", "before_relaxation": {"source": "a guess, made by putting other elements into another crystal's structure, with its cell estimated from like compounds, by learned potentials and a fit to DFT's volumes", "space_group": "Fm-3m", "cell": {"a": 10.335}, "sites": [["Fr", "8c", 0.25, 0.25, 0.25], ["Re", "4a", 0, 0, 0], ["Cl", "24e", 0.2305, 0, 0]]}}, "notes_on_the_results": {"notes": ["The relaxed crystal is itself among the listed phases, one built by analogy with a form of Cs₂ReCl₆."]}, "run_times": {"relaxation_and_ground_state": ["The learned potential PET-MAD, first guess at the structure, which DFT may not use (9 atoms): 18 s on 4 vCPUs (AMD EPYC).", "r²SCAN+rVV10 single point, 7 runs: from 13 s (9 atoms, 4×4×4 k-mesh, light settings) to 49 s (9 atoms, 6×6×6 k-mesh, spin-polarised) on 4 vCPUs (Intel Xeon), summing to 3.6 min.", "r²SCAN+rVV10 single point (18 atoms, 108 k-points, spin-polarised): 15 s on 16 vCPUs (AMD EPYC).", "r²SCAN+rVV10 relaxation (9 atoms, 4×4×4 k-mesh, spin-polarised, 4 steps): 33 s on 16 vCPUs (Intel Xeon).", "r²SCAN+rVV10 single point with band energies, 3 runs (18 atoms, spin-polarised): from 14 s (18 k-points, bands at 12 k-points) to 36 s (108 k-points, bands at 30 k-points) on 16 vCPUs, summing to 84 s.", "r²SCAN+rVV10+SOC single point with band energies, 2 runs (18 atoms, 18 k-points): 3.5 min (bands at 12 k-points) and 14 min (with a search for the band edges over many further k-points) on 16 vCPUs (Intel Xeon).", "Together these used 5.4 vCPU-hours."]}}